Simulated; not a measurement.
{"series": "Adsorption of PH3 on fluorinated crystalline oxides", "what_changes": "the oxide", "about": "These values are gathered from the members' own records, and the series may have further members that aren't given here. A pair of members is compared in the methods that have both. The methods disagree on it if two put it in opposite orders, each by more than any stated margin, and it's otherwise too close to tell if one is within that margin. Signs are counted likewise. A percentage is null where the mean size is within the margin. Agreement between methods doesn't show that they're right.", "quantities": [{"quantity": "adsorption energy, in eV", "methods_and_checks": ["Plane-wave PAW DFT, with one adsorbate in a periodic slab's cell. A learned potential proposed the poses, r²SCAN+rVV10 relaxed the best, and the other functionals took its lowest structure, which they relaxed again on metals and left as it was elsewhere, so another form may be lower in them. Each value is for the lowest structure found in which the adsorbate stays whole, counted from the clean slab and the free adsorbate, and is negative for binding. A member that reacted in every start, or in effect in its lowest structure, is missing. Reactions weren't searched for and no barrier was calculated, so a member with no remark on a lower product may be only metastable too. Members can also differ in their cell, as each one's coverage shows, and unlike surfaces in their slab's thickness and in how fully they're ended."], "members": [{"member": "fluorinated MgO(111), with 13.1 bridging F per nm²", "note": "1.1 per nm²; no bond to the surface; its class is unchecked against measurements", "r²SCAN+rVV10": -0.14, "rev-vdW-DF2": -0.13, "RPBE-D3": -0.19, "HSE06-D3": -0.24, "ωB97M-V": -0.15}, {"member": "fluorinated α-Al₂O₃(0001), with 15.3 bridging F per nm²", "note": "0.7 per nm²; no bond to the surface; its class is unchecked against measurements", "r²SCAN+rVV10": -0.15, "rev-vdW-DF2": -0.14, "RPBE-D3": -0.16, "HSE06-D3": -0.21, "ωB97M-V": -0.16}, {"member": "α-cristobalite SiO₂(101) with 4.9 F per nm²", "note": "0.6 per nm²; no bond to the surface; its class is unchecked against measurements", "r²SCAN+rVV10": -0.25, "rev-vdW-DF2": -0.21, "RPBE-D3": -0.21, "HSE06-D3": -0.28, "ωB97M-V": -0.26}, {"member": "fluorinated wurtzite ZnO(10-10), with 11.9 F per nm²", "note": "0.7 per nm²; P bonded to the surface's Zn at 2.35 Å, with 1 Zn–O bond of the slab opened; counted from a metastable form of the clean slab; its class is unchecked against measurements", "r²SCAN+rVV10": -0.83, "rev-vdW-DF2": -0.79, "RPBE-D3": -0.74, "HSE06-D3": -0.81, "ωB97M-V": -0.77}, {"member": "fluorinated β-Ga₂O₃(010), with 2.9 terminal F and 8.7 bridging F per nm²", "note": "0.7 per nm²; P bonded to the surface's Ga at 2.36 Å, with 1 Ga–F bond of the slab opened; counted from a metastable form of the clean slab; its class is unchecked against measurements", "r²SCAN+rVV10": -1.47, "rev-vdW-DF2": -1.3, "RPBE-D3": -1.17, "HSE06-D3": -1.5, "ωB97M-V": -1.36}, {"member": "fluorinated rutile GeO₂(110), with 5.6 terminal F and 5.6 bridging F per nm²", "note": "0.9 per nm²; no bond to the surface; its class is unchecked against measurements", "r²SCAN+rVV10": -0.25, "rev-vdW-DF2": -0.27, "RPBE-D3": -0.24, "HSE06-D3": -0.27, "ωB97M-V": -0.23}, {"member": "fluorinated bixbyite Y₂O₃(111), with 3.1 bridging F per nm²", "note": "0.5 per nm²; P bonded to the surface's Y at 3.08 Å; its class is unchecked against measurements", "r²SCAN+rVV10": -0.58, "rev-vdW-DF2": -0.53, "RPBE-D3": -0.55, "HSE06-D3": -0.72, "ωB97M-V": -0.58}, {"member": "fluorinated monoclinic ZrO₂(-111), with 18.0 F per nm²", "note": "0.8 per nm²; P bonded to the surface's Zr at 2.97 Å, with 1 Zr–F bond of the slab opened; counted from a metastable form of the clean slab; its class is unchecked against measurements", "r²SCAN+rVV10": -0.65, "rev-vdW-DF2": -0.55, "RPBE-D3": -0.44, "HSE06-D3": -0.81, "ωB97M-V": -0.65}, {"member": "fluorinated bixbyite In₂O₃(111), with 3.4 bridging F per nm²", "note": "0.6 per nm²; P bonded to the surface's In at 2.73 Å; its class is unchecked against measurements", "r²SCAN+rVV10": -0.85, "rev-vdW-DF2": -0.73, "RPBE-D3": -0.66, "HSE06-D3": -0.91, "ωB97M-V": -0.8}, {"member": "fluorinated rutile SnO₂(110), with 4.7 terminal F and 4.7 bridging F per nm²", "note": "0.8 per nm²; P bonded to the surface's Sn at 2.69 Å; its class is unchecked against measurements; its own record has a doubt", "r²SCAN+rVV10": -0.58, "rev-vdW-DF2": -0.51, "RPBE-D3": -0.34, "HSE06-D3": -0.65, "ωB97M-V": -0.52}, {"member": "fluorinated hexagonal La₂O₃(0001), with 15.0 F per nm²", "note": "0.8 per nm²; P bonded to the surface's La at 3.24 Å; counted from a metastable form of the clean slab; its class is unchecked against measurements", "r²SCAN+rVV10": -0.46, "rev-vdW-DF2": -0.41, "RPBE-D3": -0.37, "HSE06-D3": -0.54, "ωB97M-V": -0.46}, {"member": "fluorinated monoclinic HfO₂(-111), with 18.3 F per nm²", "note": "0.8 per nm²; P bonded to the surface's Hf at 2.94 Å, with 1 Hf–F bond of the slab opened; counted from a metastable form of the clean slab; its class is unchecked against measurements", "r²SCAN+rVV10": -0.68, "rev-vdW-DF2": -0.54, "RPBE-D3": -0.42, "HSE06-D3": -0.8, "ωB97M-V": -0.66}], "agreement": {"margin": 0.05, "all methods": {"on_each_member's_sign": {"agree": 12, "disagree": 0}, "on_each_pair's_order": {"agree": 50, "disagree": 3, "too_close_to_tell": 13}}, "rev-vdW-DF2 against r²SCAN+rVV10": {"on_each_member's_sign": {"agree": 12, "disagree": 0}, "on_each_pair's_order": {"agree": 57, "disagree": 0, "too_close_to_tell": 9}, "mean_difference": 0.065, "mean_absolute_difference_as_percent_of_the_mean_size": 11.9, "mean_absolute_difference_in_changes_between_members_as_percent_of_their_mean_size": 16.0}, "RPBE-D3 against r²SCAN+rVV10": {"on_each_member's_sign": {"agree": 12, "disagree": 0}, "on_each_pair's_order": {"agree": 54, "disagree": 2, "too_close_to_tell": 10}, "mean_difference": 0.117, "mean_absolute_difference_as_percent_of_the_mean_size": 22.1, "mean_absolute_difference_in_changes_between_members_as_percent_of_their_mean_size": 33.3}, "HSE06-D3 against r²SCAN+rVV10": {"on_each_member's_sign": {"agree": 12, "disagree": 0}, "on_each_pair's_order": {"agree": 57, "disagree": 0, "too_close_to_tell": 9}, "mean_difference": -0.0708, "mean_absolute_difference_as_percent_of_the_mean_size": 12.9, "mean_absolute_difference_in_changes_between_members_as_percent_of_their_mean_size": 14.8}, "ωB97M-V against r²SCAN+rVV10": {"on_each_member's_sign": {"agree": 12, "disagree": 0}, "on_each_pair's_order": {"agree": 61, "disagree": 0, "too_close_to_tell": 5}, "mean_difference": 0.0242, "mean_absolute_difference_as_percent_of_the_mean_size": 5.1, "mean_absolute_difference_in_changes_between_members_as_percent_of_their_mean_size": 10.0}}}]}